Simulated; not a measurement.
{"formula": "BaSr3Bi4O12", "space_group": "P1", "property": "Bader charges", "method": {"name": "r²SCAN, with Bader's analysis of the density", "program": "our DFT code", "known_error": "In our tests on over 100 crystals, our DFT code's and VASP's mean charges of an element differed by 0.01 e in the median, and by about 0.3 e at most, in perchlorates, where our DFT code's match a calculation with all the electrons."}, "notes": ["Sites are numbered by element in the order of the structure's list, and are given only where an element's atoms differ by 0.05 e or more.", "A Bader charge is not an oxidation state: in a salt it's usually smaller, and in an alloy it also counts how the atoms share the space.", "Our own script averages the atoms' charges, and gives any maximum of the density on a bond between two like atoms of a non-metal or metalloid to those atoms.", "The values leave out spin–orbit coupling."], "structure": {"cell": {"a": 6.004, "b": 6.134, "c": 8.571, "alpha": 89.85, "beta": 89.69, "gamma": 89.89}, "sites": [["Ba", "1a", -0.0007, 0.0023, -0.0005], ["Sr", "1a", 0.0189, 0.0865, 0.4987], ["Sr", "1a", 0.4919, 0.5795, 0.4994], ["Sr", "1a", 0.5197, 0.4894, 0.0008], ["Bi", "1a", 0.004, 0.5364, 0.7451], ["Bi", "1a", 0.0041, 0.5384, 0.2549], ["Bi", "1a", 0.5071, 0.0342, 0.7452], ["Bi", "1a", 0.5079, 0.0353, 0.2562], ["O", "1a", 0.1049, 0.5514, 0.9818], ["O", "1a", 0.1949, 0.8154, 0.6885], ["O", "1a", 0.224, 0.841, 0.3061], ["O", "1a", 0.2801, 0.3317, 0.6903], ["O", "1a", 0.3116, 0.3153, 0.31], ["O", "1a", 0.4349, 0.0763, 0.0163], ["O", "1a", 0.6103, 0.9912, 0.4926], ["O", "1a", 0.6903, 0.7443, 0.2023], ["O", "1a", 0.7165, 0.7264, 0.7978], ["O", "1a", 0.7916, 0.235, 0.2175], ["O", "1a", 0.8018, 0.2577, 0.7923], ["O", "1a", 0.9026, 0.5005, 0.5075]], "relaxed_in": "r²SCAN", "starting_structure": "a guess, made by putting other elements into another crystal's structure, and relaxing or resizing it with learned potentials"}, "values": {"mean_charges_e": {"Ba": 1.58, "Sr": 1.63, "Bi": 2.24, "O": -1.29}, "charges_of_unlike_sites_e": {"Bi1": 2.5, "Bi2": 1.98, "Bi3": 1.99, "Bi4": 2.5}, "mean_basin_volumes_Å3": {"Ba": 23.3, "Sr": 17.2, "Bi": 14.9, "O": 15.1}}, "ground_state": {"method": "r²SCAN", "program": "our DFT code", "energy_above_hull_meV_per_atom": 6, "magnetic_order": "none"}, "notes_on_the_results": {"notes": ["The remaining notes are on the crystal's structure and ground state.", "At its size, the gap in r²SCAN is typically 20 to 40% too narrow, by our tests, and can be under half the real one."]}, "run_times": {"this_property": ["Our DFT code, r²SCAN single point with Bader charges (20 atoms, 108 k-points): 22 s on 16 vCPUs (AMD EPYC)."]}}